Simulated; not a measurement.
{"material": "Fm-3m Co₂FeSi(110) on R-3m Ba₃V₂O₈(01-12)", "family": "metals on semiconductors and insulators", "design": {"substrate": "Ba3V2O8", "film": "Co2FeSi", "fit": 1}, "method": "One abrupt interface between two stoichiometric slabs in vacuum, at 0 K, with the film strained to the substrate. Indices are on the axes of each space group's standard setting. Each crystal was relaxed beforehand in r²SCAN+rVV10 in VASP. The learned potential PET-MAD ranked its faces and endings, and with D3 chose the arrangement, and but for magnetic metals and some other magnets set the film's thinning and inner displacements and each slab's far face, which DFT holds as they are. r²SCAN+rVV10 in our DFT code (PAW, 480 eV, dipole correction) relaxed up to 6 Å on each side of the interface, and the same atoms of each slab alone, for up to three pairs of endings. The values are those of the pair with the highest work of separation less the cost of its two cuts, which is the potential's less what the bare slabs gain in DFT. Band edges are those of the unstrained bulk crystals in HSE06, plus any spin–orbit shift from r²SCAN in VASP, lined up by the atoms' potentials in each slab's middle, and followed to the interface along any field there.", "check_against_measurements": {"summary": "The barriers were compared with published measurements on 249 pairs, whatever face was measured and with a pair's two barriers related by its measured gap, and were 0.45 eV off for electrons and 0.53 for holes (root mean square), with the largest misses on wide gaps. Their differences between two substrates under one metal beat predicting none, though for electrons only narrowly without the gaps of over 5 eV, but those between two metals on one substrate didn't: they were 0.44 eV off against 0.38, though 70% of those measured at 0.2 eV or more had the right sign. The works were compared with those of 62 pairs, mostly from liquid drops on ceramics or glass and then raised by 28% (the median by which the solid metals' calculated surface energies exceed their liquids' measured surface tensions), and were 0.76 J/m² too high on average, most of all on nitrides, SiC and diamond, and their differences were worse than predicting none (1.04 against 0.54 J/m²). The dipole is unchecked. Where two metals' barriers were calculated to differ by 0.65 eV or more, the measured difference was typically a third of that, so a ranking of metals is the calculation's, and may not hold in real contacts. The 25 electron barriers that were calculated at 0.6 eV or less, with 1.5 eV or more for holes, were 0.5 eV too low on average. About a fifth of the library was added after this comparison: most of its magnets, ordered alloys and semimetals, every crystal of over 24 atoms, and those with Pr, Nd or a noble gas. Eleven electron barriers with those metals, seven of them Cr's, were then 0.77 eV off, or 0.43 without Cr on BN, which was 2.2 eV too low. Three more were stopped unfinished.", "properties": {"electron barrier": {"bar": "missed, with an error in a change of substrate of 0.63 eV, against a bar of 0.40 and 1.31 for predicting no change", "least_change_taken_as_resolved": "0.65 eV"}, "hole barrier": {"bar": "missed, with an error in a change of substrate of 0.80 eV, against a bar of 0.40 and 1.71 for predicting no change", "least_change_taken_as_resolved": "0.8 eV"}}, "failed": {"a barrier's change between two metals on one substrate": "an error of 0.44 eV, against a bar of 0.40 and 0.38 for predicting no change", "work of separation": "an error in a change of 1.04 J/m², against a bar of 0.45 and 0.54 for predicting no change"}}, "known_limit": "Against measurements of liquid metals on crystals with a gap, this method's works of separation did worse than predicting no change. They are those of ideal, clean faces, and can be many times the measured ones, above all on diamond, SiC and nitrides. Our DFT code often warns that a k-mesh, which is shifted off Γ, lacks the crystal's symmetry. For 107 bulk crystals with that warning, the HSE06 gaps were within 0.1 eV of VASP's. Its effect on the slabs is untested.", "warnings": ["r²SCAN often makes a magnetic metal's moments too large, as it may Co₂FeSi's.", "Nothing tests how far the two crystals would react in time, or whether this interface could be grown. Other faces, endings or oxygen contents can give very different values."], "substrate": {"formula": "Ba3V2O8", "space_group": "R-3m", "lattice_lengths_A": [5.751, 5.751, 21.286], "face": "(01-12)", "cells_in_the_ending": 1, "outer_planes_before_relaxing": "BaO, O at 0.5 Å, V at 1.2 Å, BaO₄ at 2.1 Å", "on_the_relaxed_bare_face": "each element's outermost atom lies at a depth of 0.0 Å for O, 0.6 Å for Ba and 1.3 Å for V", "hse06_gap_eV": 5.34, "r2scan_rvv10_gap_without_spin_orbit_coupling_eV": 4.16, "spin_orbit_coupling_included": true, "bare_ionisation_energy_eV": 6.83, "bare_electron_affinity_eV": 1.49}, "film": {"formula": "Co2FeSi", "space_group": "Fm-3m", "lattice_lengths_A": [5.587, 5.587, 5.587], "face": "(110)", "cells_in_the_ending": 1, "outer_planes_before_relaxing": "Co₂FeSi, Co₂FeSi at 2.0 Å", "on_the_relaxed_bare_face": "each element's outermost atom lies at a depth of 0.0 Å for Fe, 0.0 Å for Si and 0.1 Å for Co", "note": "The lattice lengths are the unstrained crystal's, and the bare levels the strained film's.", "bare_work_function_eV": 4.89}, "fit": "2 cells of Co₂FeSi(110) on 1 of Ba₃V₂O₈(01-12), with [001] along [2-1-10], in 45.0 Å² and 100 atoms; the film is strained by +2.9% and −0.9% in the plane and −1.1% along its normal", "values": {"electron_barrier_eV": 1.0, "hole_barrier_eV": 4.34, "work_of_separation_J_per_m2": 0.85, "shortest_distance_across_A": 1.96, "interface_dipole_eV": 2.41}, "standard_errors": {}, "definitions": {"electron_barrier_eV": "The substrate's conduction edge less the Fermi level.", "hole_barrier_eV": "The Fermi level less the substrate's valence edge.", "work_of_separation_J_per_m2": "The energy to part the interface into two relaxed slabs, with the film still strained.", "shortest_distance_across_A": "The shortest distance between an atom of the substrate and one of the film.", "interface_dipole_eV": "How far joining raises the film's levels against the substrate's, from where a common vacuum level puts them."}, "search": ["the learned potential PET-MAD, with D3's dispersion, relaxed 32 placings, and has a work of separation of 1.03 J/m² for this one", "Ba₃V₂O₈ ends, before relaxing and in one cell of its face, in BaO, O at 0.5 Å, V at 1.2 Å, BaO₄ at 2.1 Å", "Co₂FeSi ends, before relaxing and in one cell of its face, in Co₂FeSi, Co₂FeSi at 2.0 Å", "the potential has no spin, and was given Ni in place of Co and Cr in place of Fe", "in the search, magnetic Co₂FeSi kept its bulk's structure throughout"], "other_endings": [], "bonding": "shortest distance across 1.96 Å (Fe–O, the film's atom first); contacts within 1.17 times their covalent radii and 0.7 Å of both atoms' shortest: Fe–O 4.4 per nm² at 1.96–2.06 Å, Si–Ba 2.2 per nm² at 3.00 Å, Co–Ba 2.2 per nm² at 3.69 Å", "magnetism": ["bulk Co₂FeSi is ferromagnetic, with 1.5 µB on Co and 3.1 µB on Fe and 6.0 µB for each formula unit, which came lowest from 10 collinear starts in VASP's r²SCAN before it was relaxed, by 186 meV for each magnetic atom; longer and non-collinear orders weren't tried, and the real crystal's may differ", "in our DFT code's spheres, which differ from VASP's, its magnetic atoms nearest the interface have 1.4 to 1.5 µB on Co and 2.9 to 3.1 µB on Fe, against 1.5 µB on Co and 3.2 µB on Fe at the bare face; inside the slab they have 1.4 µB on Co and 3.1 µB on Fe", "with spins started as in the bulk, the joined cell has 69.4 µB, and its parts 69.8"], "moments_of_the_structures_atoms_bohr_magnetons": [-0.0, -0.0, -0.0, 0.0, -0.0, -0.0, -0.0, -0.0, -0.0, 0.0, 0.0, -0.0, 0.0, 0.0, -0.0, 0.0, 0.0, 0.0, 0.0, -0.0, -0.0, 0.0, 0.0, 0.0, 0.0, 0.0, -0.0, 0.0, -0.0, 0.0, 0.0, 0.0, 0.0, 0.0, 0.0, 0.0, -0.0, 0.0, -0.0, 0.0, -0.0, 0.0, -0.0, 0.0, -0.0, 0.0, -0.0, -0.0, 0.03, 0.04, -0.0, 0.06, 1.59, 1.59, 3.13, -0.05, 1.48, 1.48, 3.03, -0.02, 1.45, 1.45, 3.06, -0.02, 1.46, 1.46, 3.04, -0.02, 1.39, 1.39, 3.0, -0.01, 1.49, 1.49, 3.11, -0.04, 1.59, 1.59, 3.13, -0.05, 1.48, 1.48, 3.03, -0.02, 1.45, 1.45, 3.06, -0.02, 1.46, 1.46, 3.01, -0.02, 1.33, 1.32, 2.99, -0.02, 1.44, 1.43, 2.94, -0.03], "structure": {"cell_A": [[5.751, 0.0, 0.0], [0.0, 7.834, 0.0], [0.0, 0.0, 43.2]], "symbols": "O Ba O V O O Ba O O V O Ba O O Ba O V O O Ba O O V O Ba O O Ba O V O O Ba O O V O Ba O O Ba O V O O Ba O O V O Ba O Co Co Fe Si Co Co Fe Si Co Co Fe Si Co Co Fe Si Co Co Fe Si Co Co Fe Si Co Co Fe Si Co Co Fe Si Co Co Fe Si Co Co Fe Si Co Co Fe Si Co Co Fe Si", "substrate_atoms": 52, "positions_from_the_learned_potential_A": [[5.74, 6.18, 6.68], [2.87, 5.49, 7.25], [5.72, 1.03, 7.49], [5.74, 7.28, 7.98], [1.46, 3.85, 8.78], [4.29, 3.85, 8.79], [2.88, 1.53, 9.01], [4.3, 7.01, 8.94], [1.45, 7.02, 8.92], [0.0, 3.64, 9.66], [0.0, 2.11, 10.42], [2.88, 5.39, 10.77], [5.75, 4.82, 10.91], [2.87, 0.28, 11.34], [0.0, 7.56, 11.5], [2.88, 3.01, 11.84], [2.88, 1.48, 12.56], [4.27, 5.93, 13.26], [1.48, 5.93, 13.26], [0.0, 3.61, 13.4], [1.48, 1.3, 13.54], [4.27, 1.3, 13.54], [2.88, 5.74, 14.24], [2.88, 4.2, 14.96], [5.75, 7.49, 15.25], [2.88, 6.95, 15.45], [0.0, 2.38, 15.86], [2.88, 1.84, 16.06], [0.0, 5.14, 16.35], [0.0, 3.59, 17.07], [1.4, 0.2, 17.77], [4.35, 0.2, 17.77], [2.88, 5.72, 17.91], [4.35, 3.41, 18.05], [1.4, 3.41, 18.05], [0.0, 0.02, 18.75], [0.01, 6.31, 19.47], [2.88, 1.71, 19.79], [5.74, 1.21, 20.0], [2.89, 4.41, 20.34], [0.01, 3.95, 20.4], [2.9, 7.18, 20.87], [2.88, 5.62, 21.56], [4.25, 1.95, 22.83], [1.52, 1.95, 22.74], [5.74, 7.67, 22.32], [1.42, 5.43, 22.41], [4.33, 5.42, 22.44], [2.85, 1.88, 23.84], [2.81, 0.5, 24.9], [0.02, 3.85, 23.87], [2.79, 3.29, 24.87], [1.35, 7.69, 36.52], [4.22, 7.69, 36.52], [5.66, 1.81, 36.52], [2.79, 1.81, 36.52], [4.22, 1.81, 34.56], [1.35, 1.81, 34.56], [2.79, 7.69, 34.56], [5.66, 7.69, 34.56], [1.35, 7.69, 32.61], [4.22, 7.69, 32.61], [5.66, 1.81, 32.61], [2.79, 1.81, 32.61], [4.22, 1.81, 30.66], [1.35, 1.81, 30.66], [2.79, 7.69, 30.66], [5.66, 7.69, 30.66], [1.35, 7.69, 28.7], [4.22, 7.69, 28.7], [5.66, 1.81, 28.7], [2.79, 1.81, 28.7], [4.22, 1.81, 26.75], [1.35, 1.81, 26.75], [2.79, 7.69, 26.75], [5.66, 7.69, 26.75], [1.35, 3.77, 36.52], [4.22, 3.77, 36.52], [5.66, 5.73, 36.52], [2.79, 5.73, 36.52], [4.22, 5.73, 34.56], [1.35, 5.73, 34.56], [2.79, 3.77, 34.56], [5.66, 3.77, 34.56], [1.35, 3.77, 32.61], [4.22, 3.77, 32.61], [5.66, 5.73, 32.61], [2.79, 5.73, 32.61], [4.22, 5.73, 30.66], [1.35, 5.73, 30.66], [2.79, 3.77, 30.66], [5.66, 3.77, 30.66], [1.35, 3.77, 28.7], [4.22, 3.77, 28.7], [5.66, 5.73, 28.7], [2.79, 5.73, 28.7], [4.22, 5.73, 26.75], [1.35, 5.73, 26.75], [2.79, 3.77, 26.75], [5.66, 3.77, 26.75]], "relaxed_positions_A": [[5.74, 6.18, 6.68], [2.87, 5.49, 7.25], [5.72, 1.03, 7.49], [5.74, 7.28, 7.98], [1.46, 3.85, 8.78], [4.29, 3.85, 8.79], [2.88, 1.53, 9.01], [4.3, 7.01, 8.94], [1.45, 7.02, 8.92], [0.0, 3.64, 9.66], [0.0, 2.11, 10.42], [2.88, 5.39, 10.77], [5.75, 4.82, 10.91], [2.87, 0.28, 11.34], [0.0, 7.56, 11.5], [2.88, 3.01, 11.84], [2.88, 1.48, 12.56], [4.27, 5.93, 13.26], [1.48, 5.93, 13.26], [0.0, 3.61, 13.4], [1.48, 1.3, 13.54], [4.27, 1.3, 13.54], [2.88, 5.74, 14.24], [2.88, 4.2, 14.96], [5.75, 7.49, 15.25], [2.88, 6.95, 15.45], [0.0, 2.38, 15.86], [2.88, 1.84, 16.06], [0.0, 5.14, 16.35], [0.0, 3.59, 17.07], [1.4, 0.2, 17.77], [4.35, 0.2, 17.77], [2.88, 5.72, 17.91], [4.35, 3.41, 18.05], [1.4, 3.41, 18.05], [0.0, 0.02, 18.75], [-0.0, 6.3, 19.42], [2.88, 1.76, 19.84], [5.75, 1.2, 20.0], [2.88, 4.48, 20.34], [0.0, 3.94, 20.48], [2.87, 7.23, 20.83], [2.87, 5.7, 21.55], [4.25, 2.17, 22.45], [1.49, 2.2, 22.42], [5.76, 7.77, 22.44], [1.42, 5.51, 22.42], [4.33, 5.51, 22.43], [2.85, 2.02, 23.47], [2.81, 0.52, 24.29], [-0.01, 3.97, 23.91], [2.84, 3.31, 24.62], [1.38, 7.85, 36.41], [4.26, 7.85, 36.41], [5.7, 1.97, 36.41], [2.82, 1.97, 36.41], [4.26, 1.97, 34.46], [1.38, 1.97, 34.46], [2.82, 7.85, 34.46], [5.7, 7.85, 34.46], [1.38, 7.85, 32.51], [4.26, 7.85, 32.51], [5.7, 1.97, 32.51], [2.82, 1.97, 32.51], [4.25, 1.98, 30.57], [1.4, 1.97, 30.57], [2.82, 7.85, 30.53], [5.7, 7.85, 30.53], [1.4, 7.86, 28.59], [4.24, 7.86, 28.59], [5.7, 1.96, 28.64], [2.82, 1.97, 28.55], [4.32, 1.97, 26.74], [1.33, 1.97, 26.74], [2.82, 7.84, 26.28], [5.7, 7.82, 26.63], [1.38, 3.93, 36.41], [4.26, 3.93, 36.41], [5.7, 5.89, 36.41], [2.82, 5.89, 36.41], [4.26, 5.89, 34.46], [1.38, 5.89, 34.46], [2.82, 3.93, 34.46], [5.7, 3.93, 34.46], [1.38, 3.93, 32.51], [4.26, 3.93, 32.51], [5.7, 5.89, 32.51], [2.82, 5.89, 32.51], [4.25, 5.9, 30.57], [1.4, 5.9, 30.57], [2.82, 3.94, 30.58], [5.7, 3.94, 30.56], [1.43, 3.93, 28.66], [4.21, 3.93, 28.66], [5.7, 5.91, 28.64], [2.82, 5.91, 28.56], [4.29, 5.88, 26.76], [1.35, 5.88, 26.76], [2.82, 3.95, 26.48], [5.7, 3.95, 26.91]], "largest_force_eV_per_A": 0.073}, "run_times": ["structure search with the learned potential PET-MAD and D3 (100 atoms): 226 s on 16 vCPUs (AMD EPYC).", "r²SCAN+rVV10 potentials and edges of a bulk crystal in our DFT code (13 atoms): 6 s on 16 vCPUs (AMD EPYC).", "HSE06 band edges of a bulk crystal in our DFT code (13 atoms): 21 s on 16 vCPUs (AMD EPYC).", "r²SCAN+rVV10 relaxation of a slab in our DFT code, 3 runs (48 to 100 atoms): 56 to 3,561 s each on 16 vCPUs (AMD EPYC).", "r²SCAN+rVV10 single point of a slab in our DFT code (100 atoms): 775 s on 60 vCPUs (Intel Xeon).", "r²SCAN+rVV10 single point of a slab in our DFT code, 2 runs (48 to 52 atoms): 57 to 168 s each on 16 vCPUs (AMD EPYC)."]}